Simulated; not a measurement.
{"formula": "MgHf2O5", "space_group": "Cmcm", "property": "Raman spectrum", "method": {"name": "harmonic modes at Γ, from force constants, Born charges and Raman tensors by perturbation theory in r²SCAN, with Placzek's formula for a powder's areas at 532 nm and 300 K, off resonance", "program": "The DFT code, with our own scripts for the modes, their symmetries and their areas", "known_error": "In our tests on 40 insulators, half of 110 measured Raman lines were met within 1.4%, and nine in ten within 7%; the line of largest area was the one that is measured strongest in 8 of 10 crystals (whose spectra we took from memory), and no efficiency was set against a measured one."}, "notes": ["Strongest means of largest area. Widths aren't calculated, and a narrow line may stand taller.", "Only a few kinds of bond are examined in naming a mode's motion, so it may also stretch others.", "The values leave out spin–orbit coupling.", "The remaining notes are on the crystal's structure and ground state.", "The gap in r²SCAN is typically 20 to 30% too narrow, by our tests."], "values": {"lines_allowed_by_symmetry": 24, "strongest_line_cm-1": 645, "strongest_line_percent_of_area": 23, "strongest_line_efficiency_1e-9_per_cm_per_sr": 67, "total_efficiency_1e-9_per_cm_per_sr": 300, "lines": [{"frequency_cm-1": 115, "symmetry": "B1g", "area_percent_of_strongest": 59, "kinetic_energy_and_motion": "Hf 86%"}, {"frequency_cm-1": 128, "symmetry": "B2g", "area_percent_of_strongest": 2, "kinetic_energy_and_motion": "Hf 97%"}, {"frequency_cm-1": 130, "symmetry": "B3g", "area_percent_of_strongest": 4, "kinetic_energy_and_motion": "Hf 95%"}, {"frequency_cm-1": 150, "symmetry": "B2g", "area_percent_of_strongest": 59, "kinetic_energy_and_motion": "O 99%"}, {"frequency_cm-1": 163, "symmetry": "Ag", "area_percent_of_strongest": 6, "kinetic_energy_and_motion": "Hf 74%"}, {"frequency_cm-1": 167, "symmetry": "B1g", "area_percent_of_strongest": 19, "kinetic_energy_and_motion": "O 80%"}, {"frequency_cm-1": 171, "symmetry": "Ag", "area_percent_of_strongest": 12, "kinetic_energy_and_motion": "Hf 92%"}, {"frequency_cm-1": 202, "symmetry": "B3g", "area_percent_of_strongest": 1, "kinetic_energy_and_motion": "Hf 86%"}, {"frequency_cm-1": 233, "symmetry": "B1g", "area_percent_of_strongest": 5, "kinetic_energy_and_motion": "Mg 75%, O 21%"}, {"frequency_cm-1": 301, "symmetry": "Ag", "area_percent_of_strongest": 24, "kinetic_energy_and_motion": "O 63%, Mg 34%; stretches Mg–O"}, {"frequency_cm-1": 312, "symmetry": "B3g", "area_percent_of_strongest": "<1", "kinetic_energy_and_motion": "O 66%, Mg 30%"}, {"frequency_cm-1": 344, "symmetry": "B3g", "area_percent_of_strongest": 6, "kinetic_energy_and_motion": "Mg 57%, O 36%; stretches Mg–O"}, {"frequency_cm-1": 362, "symmetry": "B1g", "area_percent_of_strongest": 16, "kinetic_energy_and_motion": "O 94%; stretches Mg–O"}, {"frequency_cm-1": 362, "symmetry": "Ag", "area_percent_of_strongest": 23, "kinetic_energy_and_motion": "O 91%"}, {"frequency_cm-1": 372, "symmetry": "Ag", "area_percent_of_strongest": 8, "kinetic_energy_and_motion": "Mg 44%, O 37%, Hf 19%"}, {"frequency_cm-1": 444, "symmetry": "B3g", "area_percent_of_strongest": 12, "kinetic_energy_and_motion": "O 96%; stretches Hf–O"}, {"frequency_cm-1": 465, "symmetry": "Ag", "area_percent_of_strongest": 21, "kinetic_energy_and_motion": "O 96%; stretches Hf–O"}, {"frequency_cm-1": 474, "symmetry": "B3g", "area_percent_of_strongest": 1, "kinetic_energy_and_motion": "O 98%; stretches Hf–O"}, {"frequency_cm-1": 519, "symmetry": "Ag", "area_percent_of_strongest": 2, "kinetic_energy_and_motion": "O 100%; stretches Hf–O"}, {"frequency_cm-1": 636, "symmetry": "B2g", "area_percent_of_strongest": "<1", "kinetic_energy_and_motion": "O 98%; stretches Hf–O"}, {"frequency_cm-1": 641, "symmetry": "B3g", "area_percent_of_strongest": "<1", "kinetic_energy_and_motion": "O 96%; stretches Hf–O"}, {"frequency_cm-1": 645, "symmetry": "B1g", "area_percent_of_strongest": 100, "kinetic_energy_and_motion": "O 98%; stretches Hf–O"}, {"frequency_cm-1": 732, "symmetry": "Ag", "area_percent_of_strongest": 61, "kinetic_energy_and_motion": "O 97%; stretches Hf–O and Mg–O"}, {"frequency_cm-1": 746, "symmetry": "B3g", "area_percent_of_strongest": "<1", "kinetic_energy_and_motion": "O 90%; stretches Hf–O and Mg–O"}], "optical_modes_by_where_symmetry_allows_them": {"Raman": "8Ag + 5B1g + 3B2g + 8B3g", "infrared": "7B1u + 7B2u + 4B3u", "neither Raman nor infrared": "3Au"}, "mean_electronic_permittivity": 3.56}, "structure": {"cell": {"a": 3.953, "b": 10.297, "c": 10.407}, "sites": [["Mg", "4c", 0, 0.1854, 0.25], ["Hf", "8f", 0, 0.1369, 0.5684], ["O", "4c", 0, 0.7717, 0.25], ["O", "8f", 0, 0.0491, 0.1136], ["O", "8f", 0, 0.3063, 0.0672]], "relaxed_in": "r²SCAN", "starting_structure": "a guess, made by putting other elements into another crystal's structure, and relaxing or resizing it with learned potentials"}, "ground_state": {"method": "r²SCAN", "program": "dft", "energy_above_hull_meV_per_atom": 42, "magnetic_order": "none"}, "notes_on_the_results": {"notes": ["In the vibration at 645 cm⁻¹, with the largest move of an atom taken as 0.1 Å, the first-order changes of length include −0.10 to +0.10 Å for Hf–O (1.97 to 2.24 Å long, and changing most at 2.06) and −0.03 to +0.03 Å for Mg–O (2.00 to 2.27 Å long, and changing most at 2.17).", "For the three strongest lines, the sites with at least 15% of the kinetic energy are: O3 (93%) in the B1g line at 645 cm⁻¹; O2 (96%) in the Ag line at 732 cm⁻¹; O2 (98%) in the B2g line at 150 cm⁻¹. An element's sites are numbered in the structure's order.", "A separate calculation of its harmonic spectrum, by frozen waves, found no imaginary mode at its own wavevectors."]}, "run_times": {"this_property": ["r²SCAN DFPT Γ-point phonons, permittivity and Born charges with their ground state (16 atoms, 48 k-points, further k-points of its own for the field's response): 34 s on 16 vCPUs (AMD EPYC).", "r²SCAN DFPT Raman tensors and χ⁽²⁾ with their ground state (16 atoms, 32 k-points, 108-point k-mesh for the density and further k-points of its own for the field's response): 53 s on 16 vCPUs (AMD EPYC).", "Together these used 23 vCPU-minutes."]}}